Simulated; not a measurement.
{"material": "amorphous Si₈₇La₁₃ oxynitride with 27% N", "family": "silicate, aluminate and oxynitride glasses", "design": {"Al": 0, "Mg": 0, "Sr": 0, "La": 13, "Y": 0, "Sc": 0, "Ta": 0, "Ti": 0, "nitrogen": 27}, "nominal_atomic_percent": {"Si": 32.16, "La": 4.81, "O": 46.01, "N": 17.02}, "method": "One small cell of this glass, which a learned potential quenched from the melt. r²SCAN in the DFT code relaxed the atoms without spin, in a cell whose volume the potential had set, and HSE06 was run on the result. A gap lies between a cell's highest filled and lowest empty levels at Γ, so tail and defect states count. The formation energy is from the elements' crystals and O₂ and N₂ molecules, with no correction. The quench is many orders of magnitude faster than any real melt's, and the glass has no hydrogen or pores, so a deposited film may be denser or lighter. This composition may crystallise, unmix or lose nitrogen when it is really melted.", "check_against_measurements": "None of these values has been checked against measurements.", "atoms_in_the_cell": {"La": 4, "N": 14, "O": 37, "Si": 26}, "shows_crystalline_order": false, "formation_energy_ev_per_atom": -2.442, "r2scan_gap_ev": 3.848, "hse06_gap_ev": 4.996, "relaxation": {"converged": true, "steps": 9, "energy_change_ev": -0.163, "largest_force_left_ev_per_angstrom": 0.043}, "structure_from_the_learned_potential": {"cubic_cell_side_angstrom": 10.335, "positions_angstrom": {"La": [[3.43, 3.052, 2.182], [9.042, 0.164, 9.706], [7.133, 7.599, 3.433], [9.938, 4.121, 4.511]], "N": [[5.588, 7.464, 1.464], [9.195, 5.864, 9.78], [3.627, 1.976, 4.478], [1.391, 7.536, 0.961], [9.038, 1.88, 5.294], [1.691, 6.143, 9.259], [9.042, 7.241, 1.903], [8.13, 0.804, 2.971], [8.288, 7.215, 7.257], [10.24, 3.893, 8.294], [8.391, 4.413, 6.403], [8.979, 4.228, 1.856], [10.068, 8.41, 9.109], [1.032, 4.423, 0.7]], "O": [[1.69, 3.228, 6.252], [5.43, 4.403, 2.238], [7.111, 5.446, 1.314], [5.168, 5.596, 7.527], [5.361, 0.961, 2.724], [6.898, 2.437, 1.212], [0.229, 2.138, 2.546], [4.276, 8.814, 7.143], [0.3, 1.32, 7.478], [10.25, 8.588, 5.941], [8.772, 6.248, 4.648], [6.402, 6.044, 5.372], [7.204, 4.253, 8.786], [3.875, 0.675, 8.358], [0.405, 0.106, 4.12], [10.162, 9.77, 1.711], [2.004, 4.013, 3.894], [7.7, 8.87, 5.134], [2.336, 9.039, 5.353], [9.86, 2.102, 0.145], [4.055, 4.448, 5.529], [4.838, 3.127, 8.475], [8.275, 2.084, 7.934], [4.982, 8.995, 9.619], [5.147, 5.273, 10.015], [7.378, 3.328, 3.674], [0.807, 7.981, 3.49], [7.453, 8.066, 9.7], [4.722, 9.644, 4.641], [2.4, 8.887, 9.031], [8.596, 10.068, 7.242], [3.841, 1.948, 0.333], [6.81, 10.004, 0.858], [2.256, 2.682, 8.743], [3.447, 5.633, 1.408], [4.111, 7.061, 5.32], [6.303, 1.362, 5.082]], "Si": [[2.898, 3.353, 5.109], [4.907, 0.924, 4.345], [0.152, 8.087, 1.995], [8.486, 3.736, 7.902], [0.871, 9.005, 4.732], [7.151, 3.853, 2.092], [5.605, 4.534, 8.683], [9.122, 1.237, 6.795], [5.201, 5.801, 1.211], [8.732, 5.802, 1.106], [1.057, 2.765, 7.698], [0.365, 5.047, 9.445], [6.772, 0.946, 1.902], [8.687, 8.655, 6.365], [1.26, 7.836, 9.548], [8.758, 7.331, 8.95], [6.139, 8.517, 0.276], [3.86, 8.648, 5.61], [2.014, 5.927, 0.685], [7.967, 5.962, 6.052], [10.208, 3.198, 1.254], [9.874, 0.636, 2.857], [3.736, 2.099, 9.088], [7.678, 1.831, 4.358], [4.883, 5.763, 5.948], [3.858, 9.42, 8.568]]}}, "structure_relaxed_by_dft": {"cubic_cell_side_angstrom": 10.335, "positions_angstrom": {"La": [[3.417, 3.036, 2.166], [8.987, 0.148, 9.704], [7.132, 7.545, 3.427], [9.958, 4.176, 4.486]], "N": [[5.562, 7.418, 1.403], [9.191, 5.868, 9.742], [3.662, 2.022, 4.49], [1.354, 7.517, 0.992], [9.07, 1.946, 5.275], [1.677, 6.16, 9.282], [9.006, 7.186, 1.896], [8.13, 0.853, 2.982], [8.301, 7.26, 7.226], [10.248, 3.867, 8.306], [8.415, 4.453, 6.449], [8.962, 4.177, 1.823], [10.045, 8.422, 9.147], [1.003, 4.408, 0.676]], "O": [[1.734, 3.272, 6.283], [5.421, 4.434, 2.279], [7.103, 5.387, 1.239], [5.243, 5.602, 7.533], [5.371, 0.911, 2.779], [6.838, 2.414, 1.214], [0.273, 2.108, 2.506], [4.146, 8.737, 7.207], [0.342, 1.331, 7.421], [10.315, 8.601, 5.991], [8.8, 6.256, 4.666], [6.431, 6.04, 5.358], [7.205, 4.202, 8.824], [3.817, 0.678, 8.306], [0.393, 0.104, 4.118], [10.081, 9.74, 1.727], [2.012, 4.036, 3.913], [7.827, 8.893, 5.03], [2.364, 9.04, 5.246], [9.832, 2.065, 0.124], [4.063, 4.496, 5.534], [4.83, 3.104, 8.386], [8.289, 2.087, 7.916], [5.003, 9.083, 9.619], [5.086, 5.17, 10.011], [7.37, 3.363, 3.659], [0.692, 7.951, 3.522], [7.437, 8.075, 9.676], [4.775, 9.698, 4.79], [2.384, 8.918, 9.158], [8.606, 10.099, 7.19], [3.912, 1.945, 0.307], [6.823, 9.967, 0.911], [2.256, 2.68, 8.782], [3.412, 5.604, 1.414], [4.178, 7.094, 5.322], [6.343, 1.405, 5.118]], "Si": [[2.917, 3.393, 5.118], [4.937, 0.959, 4.408], [0.101, 8.06, 2.008], [8.496, 3.735, 7.924], [0.862, 9.006, 4.721], [7.135, 3.843, 2.059], [5.613, 4.492, 8.668], [9.153, 1.268, 6.77], [5.162, 5.764, 1.183], [8.725, 5.759, 1.066], [1.09, 2.766, 7.702], [0.367, 5.042, 9.427], [6.758, 0.932, 1.925], [8.729, 8.681, 6.321], [1.235, 7.846, 9.593], [8.742, 7.345, 8.923], [6.125, 8.503, 0.27], [3.861, 8.659, 5.637], [1.99, 5.915, 0.691], [7.983, 5.978, 6.056], [10.197, 3.158, 1.233], [9.863, 0.635, 2.858], [3.749, 2.099, 9.074], [7.691, 1.885, 4.362], [4.922, 5.78, 5.959], [3.81, 9.434, 8.61]]}}, "run_times": ["a learned potential's quench at 7 K/ps in LAMMPS, 4 melts to a run, 4 runs (398 to 403 atoms): 5,073 to 5,853 s each on 4 vCPUs (AMD EPYC).", "a learned potential's quench of 6 small cells in LAMMPS (81 atoms): 207 s on 4 vCPUs (AMD EPYC).", "r²SCAN relaxation, 6 runs (79 to 81 atoms): 20 to 80 s each on 16 vCPUs (AMD EPYC, Intel Xeon).", "r²SCAN single point, 6 runs (79 to 81 atoms): 5 to 21 s each on 16 vCPUs (AMD EPYC, Intel Xeon).", "HSE06 single point, 6 runs (79 to 81 atoms): 12 to 60 s each on 16 vCPUs (AMD EPYC, Intel Xeon)."]}